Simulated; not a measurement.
{"formula": "Na3Pm2(BO3)3", "space_group": "Amm2", "property": "effective masses", "method": {"name": "r²SCAN without spin–orbit coupling or phonons, as the bare bands' conductivity masses, averaged over each edge's carriers at 300 K", "program": "Our DFT code and BoltzTraP2 26.3.1"}, "notes": ["A carrier's mass is the harmonic mean over directions.", "The distance to the next band is the least at one k-point, among the states within 0.1 eV of the edge.", "Real 4f levels, which are left out, can lie within the gap, and then take the place of a band edge.", "The remaining notes are on the crystal's structure and ground state.", "Pm is calculated as trivalent, with its 4f electrons held in the core, so their moment and levels are left out. Its PAW file is pslibrary's, regenerated with an added f projector that was set by agreement with VASP.", "The gap in r²SCAN is usually too narrow, but the 4f levels that are left out, above all Pr's and Tb's, can really lie inside a wide gap, and make the real one narrower still."], "caution": "Some of these results are doubtful; see the notes after them.", "values": {"electron_mass_mₑ": 0.56, "electron_masses_by_direction_mₑ": {"along a": 0.52, "along c": 0.53, "along b": 0.64}, "electron_density_of_states_mass_mₑ": 0.55, "effective_density_of_conduction_states_at_300_K_per_cm3": 1e+19, "conduction_bottom_at": "Γ", "distance_to_the_next_conduction_band_eV": 1.64, "hole_mass_mₑ": 3.2, "hole_masses_by_direction_mₑ": {"along a": 1.7, "along c": 4.5, "along b": 7.0}, "hole_density_of_states_mass_mₑ": 4.0, "effective_density_of_valence_states_at_300_K_per_cm3": 2e+20, "valence_top_at": "Γ", "distance_to_the_next_valence_band_eV": 0.1}, "structure": {"cell": {"a": 5.088, "b": 11.164, "c": 7.027}, "sites": [["Na", "2a", 0, 0, 0], ["Na", "2a", 0, 0, 0.4306], ["Na", "2b", 0.5, 0, 0.6807], ["Pm", "4e", 0.5, 0.2112, 0.3116], ["B", "2b", 0.5, 0, 0.089], ["B", "4d", 0, 0.2187, 0.6357], ["O", "2b", 0.5, 0, 0.2867], ["O", "4d", 0, 0.169, 0.2163], ["O", "4e", 0.5, 0.1066, 0.994], ["O", "8f", 0.2356, 0.1613, 0.6024]], "relaxed_in": "r²SCAN", "starting_structure": "a guess, made by putting other elements into another crystal's structure, and relaxing or resizing it with learned potentials"}, "ground_state": {"method": "r²SCAN", "program": "our DFT code", "energy_above_hull_meV_per_atom": 0, "magnetic_order_without_4f_moments": "none"}, "notes_on_the_results": {"on_the_method": {"known_error": "We have no test on bands as narrow as its holes', whose masses depend strongly on the functional, and whose real carriers often hop as small polarons."}}, "run_times": {"this_property": ["Our DFT code, r²SCAN single point with band energies (17 atoms, 48 k-points, bands at 58 k-points): 24 s on 4 vCPUs (Intel Xeon).", "Our DFT code, r²SCAN single point with band energies, 4 runs (17 atoms, 48 k-points): from 10 s (bands at 93 k-points) to 29 s (bands at 320 k-points) on 16 vCPUs (Intel Xeon), summing to 78 s.", "BoltzTraP2, band interpolation and Boltzmann transport (17 atoms, 4 bands, 282 irreducible k-points): 4 s on 4 vCPUs (Intel Xeon).", "Together these used 23 vCPU-minutes."]}}